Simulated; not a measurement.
{"series": "Adsorption of the compounds MCl5 on bare hexagonal La₂O₃(0001)", "what_changes": "the central atom M", "about": "These values are gathered from the members' own records, and the series may have further members that aren't given here. A pair of members is compared in the methods that have both. The methods disagree on it if two put it in opposite orders, each by more than any stated margin, and it's otherwise too close to tell if one is within that margin. Signs are counted likewise. A percentage is null where the mean size is within the margin. Agreement between methods doesn't show that they're right.", "quantities": [{"quantity": "adsorption energy, in eV", "methods_and_checks": ["Plane-wave PAW DFT, with one adsorbate in a periodic slab's cell. A learned potential proposed the poses, r²SCAN+rVV10 relaxed the best, and the other functionals took its lowest structure, which they relaxed again on metals and left as it was elsewhere, so another form may be lower in them. Each value is for the lowest structure found in which the adsorbate stays whole, counted from the clean slab and the free adsorbate, and is negative for binding. A member that reacted in every start, or in effect in its lowest structure, is missing. Reactions weren't searched for and no barrier was calculated, so a member with no remark on a lower product may be only metastable too. Members can also differ in their cell, as each one's coverage shows, and unlike surfaces in their slab's thickness and in how fully they're ended."], "members": [{"member": "MoCl5", "note": "0.8 per nm²; Mo bonded to the surface's O at 1.79 Å; its class is unchecked against measurements", "r²SCAN+rVV10": -3.62, "rev-vdW-DF2": -3.06, "RPBE-D3": -2.83, "HSE06-D3": -4.06, "ωB97M-V": -3.75}, {"member": "TaCl5", "note": "0.8 per nm²; Ta bonded to the surface's O at 1.88 Å; its class is unchecked against measurements", "r²SCAN+rVV10": -3.42, "rev-vdW-DF2": -2.89, "RPBE-D3": -2.54, "HSE06-D3": -3.92, "ωB97M-V": -3.55}, {"member": "WCl5", "note": "0.8 per nm²; W bonded to the surface's O at 1.82 Å; its class is unchecked against measurements", "r²SCAN+rVV10": -3.77, "rev-vdW-DF2": -3.2, "RPBE-D3": -2.82, "HSE06-D3": -4.24, "ωB97M-V": -3.91}], "agreement": {"margin": 0.05, "all methods": {"on_each_member's_sign": {"agree": 3, "disagree": 0}, "on_each_pair's_order": {"agree": 2, "disagree": 0, "too_close_to_tell": 1}}, "rev-vdW-DF2 against r²SCAN+rVV10": {"on_each_member's_sign": {"agree": 3, "disagree": 0}, "on_each_pair's_order": {"agree": 3, "disagree": 0}, "mean_difference": 0.553, "mean_absolute_difference_as_percent_of_the_mean_size": 15.4, "mean_absolute_difference_in_changes_between_members_as_percent_of_their_mean_size": 11.4}, "RPBE-D3 against r²SCAN+rVV10": {"on_each_member's_sign": {"agree": 3, "disagree": 0}, "on_each_pair's_order": {"agree": 2, "disagree": 0, "too_close_to_tell": 1}, "mean_difference": 0.873, "mean_absolute_difference_as_percent_of_the_mean_size": 24.2, "mean_absolute_difference_in_changes_between_members_as_percent_of_their_mean_size": 45.7}, "HSE06-D3 against r²SCAN+rVV10": {"on_each_member's_sign": {"agree": 3, "disagree": 0}, "on_each_pair's_order": {"agree": 3, "disagree": 0}, "mean_difference": -0.47, "mean_absolute_difference_as_percent_of_the_mean_size": 13.0, "mean_absolute_difference_in_changes_between_members_as_percent_of_their_mean_size": 17.1}, "ωB97M-V against r²SCAN+rVV10": {"on_each_member's_sign": {"agree": 3, "disagree": 0}, "on_each_pair's_order": {"agree": 3, "disagree": 0}, "mean_difference": -0.133, "mean_absolute_difference_as_percent_of_the_mean_size": 3.7, "mean_absolute_difference_in_changes_between_members_as_percent_of_their_mean_size": 2.9}}}]}